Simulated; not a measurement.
{"property": "nucleation of a metal on a surface: a small cluster, flat against heaped", "metal": "Zn", "atoms": 2, "substrate": "graphene", "series": ["Zn clusters on graphene, by the number of atoms", "Clusters of 2 atoms on graphene, by the metal", "Clusters of 2 Zn atoms, by the substrate"], "slab": "It's one free-standing layer. Its cell has 50 atoms.", "method": "Plane-wave PAW DFT, with a dipole correction, a 4×4 k-mesh and 0.05 eV of Gaussian smearing, from which the energies are extrapolated to none. r²SCAN+rVV10 (cutoff 450 eV) chose the structures. PBEsol (420 eV) and rev-vdW-DF2 (420 eV) relaxed those again wherever they give a value, with no wider search. Each of these has its own lattice constant. In the DFT code each final energy had a search for lower electronic states with collinear spins, which doesn't try every magnetic order. There is no spin–orbit, zero-point or thermal term, and no vibrations were calculated. The free atom is in each method's lowest state, which needn't be the real atom's.", "search": "The learned potentials PET-MAD-S v1.6.0 and PET-OMat-S v1.0.0 (with D3) and a third one relaxed 350 random, grown and altered starts, and any that split or came within 4.3 Å of its periodic image was dropped. r²SCAN+rVV10 at 450 eV on a 2×2 k-mesh shifted off Γ began to relax 9 of their low structures, and went on with 6, of which 4 had the full settings. A potential also chose some of the relaxations' steps, but every structure here ends on DFT's own forces (at most 0.06 eV/Å, or 0.08 in the other relaxed methods).", "definitions": "A cluster is heaped if an atom sits on top of others, or stands over 1.2 Å above one and clearly further from the slab, so an upright one counts. Any other is called flat, and can be tilted, puckered or even three-dimensional. Either may be a saddle. One under which a bond of the slab has parted counts apart, as reacted. Reactions, alloying and defects weren't searched for. But for their difference, the energies are of the lower of flat and heaped, and a positive binding is a gain.", "known_errors": "This method missed our own marks against measurements. In r²SCAN+rVV10, dimers' binding on metals had a median error of 47% (0.09 eV; always guessing the measured median gives 34%), too strong in 6 of 14, with the right sign in 10 of 11 changes over 0.1 eV. Lone atoms' binding, nearly all on metals, had a median error of 26% (0.53 eV; always guessing the measured median gives 15%), too strong in 21 of 26, with the right sign in 48 of 62 changes over 0.1 eV. Whether the flat cluster of six is the lower gave the observed wetting in 50 of 59 pairs, and wrongly said 'wets' in 9 and 'does not wet' in 0, while guessing that metals alone are wetted gets 50. No nitride, silica or passivated face was among these. A search of twice the effort from another seed, on 25 random pairs of this sort, ended over 0.1 eV lower for 8 of 129 structures and as much higher for 1 (by at most 1.2 eV, or 11% of that one's binding against free atoms). It found 6 forms that the first hadn't, and missed 3. With a denser mesh (and a metal one layer thicker) or a wider sheet, the binding per atom of 12 clusters of four against free atoms moved by at most 0.09 eV (2%). Heaped less flat moved by at most 0.11 eV (10% of its mean size), but for one case whose new search missed the lowest heap, by 2.0 eV.", "energies_eV": {"binding per atom, against lone adatoms": {"r²SCAN+rVV10": 0.05, "PBEsol": 0.06, "rev-vdW-DF2": 0.01}, "binding of the last atom, against a lone adatom": {"r²SCAN+rVV10": 0.1, "PBEsol": 0.13, "rev-vdW-DF2": 0.03}, "energy per atom over the bulk metal": {"r²SCAN+rVV10": 1.49, "PBEsol": 1.47, "rev-vdW-DF2": 0.96}, "binding per atom, against free atoms": {"r²SCAN+rVV10": 0.19, "PBEsol": 0.11, "rev-vdW-DF2": 0.14}}, "agreement_on_the_sign": {"binding per atom, against lone adatoms": "too close to tell, as a value is within 0.04 eV of zero"}, "forms_not_found": {"heaped": "Of the heaped structures that r²SCAN+rVV10 followed, 2 became flat."}, "structures_in_r²SCAN+rVV10": {"surface_cell_ang": [[12.27, 0.0], [6.14, 10.63]], "flat": {"shape": "a line", "raised_atoms": 0, "distances_between_neighbours_ang": [2.96], "each_atom's_nearest_in_the_slab_ang": ["C 3.45", "C 3.46"], "heights_over_the_clean_slab's_highest_atom_but_H_ang": [3.26, 3.26], "largest_move_of_a_slab_atom_but_H_ang": 0.02, "bader_charge_e": 0.04, "atoms'_Hirshfeld_moments_muB": [0.0, 0.0], "moment_of_the_cell_muB": 0.0, "work_function_eV": 4.46, "binding_within_the_cluster_lifted_off_and_frozen_eV": 0.08, "binding_of_that_frozen_cluster_to_the_slab_eV": 0.31, "distance_to_its_periodic_image_ang": 9.3, "atoms_from_its_middle_ang": ["Zn 0.76 -1.27 0.00", "Zn -0.76 1.27 0.00"], "nearest_slab_atoms_ang": ["C 1.67 -1.86 -3.27", "C -0.79 2.39 -3.27", "C 1.67 -0.45 -3.27", "C 0.44 1.68 -3.27", "C -2.02 1.68 -3.27", "C 0.44 -2.57 -3.27", "C 0.44 0.26 -3.27", "C -2.02 0.26 -3.26", "C -0.79 -1.86 -3.27", "C -0.79 -0.45 -3.27"]}}, "lone_adatom": {"binding_against_the_free_atom_eV": {"r²SCAN+rVV10": 0.15, "PBEsol": 0.05, "rev-vdW-DF2": 0.13}, "in_r²SCAN+rVV10": {"each_atom's_nearest_in_the_slab_ang": ["C 3.57"], "heights_over_the_clean_slab's_highest_atom_but_H_ang": [3.26], "largest_move_of_a_slab_atom_but_H_ang": 0.01, "bader_charge_e": 0.02, "atoms'_Hirshfeld_moments_muB": [0.0], "moment_of_the_cell_muB": 0.0, "work_function_eV": 4.38}}, "free_atom's_unpaired_electrons": {"r²SCAN+rVV10": 0.0, "PBEsol": 0.0, "rev-vdW-DF2": 0.0}, "bulk_metal_cohesive_energy_eV": {"r²SCAN+rVV10": 1.69, "PBEsol": 1.58, "rev-vdW-DF2": 1.1}, "clean_slab_in_r²SCAN+rVV10": {"work_function_eV": 4.27}, "run_times": ["relaxations with a learned potential, and not DFT, 4 runs (51 to 52 atoms): 1 to 13 s each on one shared H100.", "search for a cluster's structures on the learned potential PET-MAD-S v1.6.0, 2 runs (51 to 52 atoms): 102 to 123 s each on 8 vCPUs (AMD EPYC, Intel Xeon).", "search for a cluster's structures on the learned potential PET-OMat-S v1.0.0, 2 runs (51 to 52 atoms): 91 to 113 s each on 8 vCPUs (AMD EPYC, Intel Xeon).", "r²SCAN+rVV10 points of a first look at a cluster (first steps chosen on PET-MAD-S v1.6.0, corrected to them), in the DFT code, 7 runs (51 to 52 atoms): 16 to 34 s each on one H100.", "r²SCAN+rVV10 points of a first look at a cluster (first steps chosen on PET-OMat-S v1.0.0, corrected to them), in the DFT code, 3 runs (52 atoms): 15 to 19 s each on one H100.", "r²SCAN+rVV10 points that relax a cluster (first steps chosen on PET-MAD-S v1.6.0, corrected to them), in the DFT code, 3 runs (51 to 52 atoms): 17 to 21 s each on one H100.", "r²SCAN+rVV10 points that relax a cluster, with the search for lower states (first steps chosen on PET-OMat-S v1.0.0, corrected to them), in the DFT code, 2 runs (52 atoms): 21 to 57 s each on one H100.", "r²SCAN+rVV10 points that relax a cluster, with the search for lower states (first steps chosen on PET-MAD-S v1.6.0, corrected to them), in the DFT code, 3 runs (51 to 52 atoms): 29 to 63 s each on one H100.", "PBEsol points that relax a cluster, with the search for lower states (first steps chosen on PET-OMat-S v1.0.0, corrected to them), in the DFT code (52 atoms): 18 s on one H100.", "rev-vdW-DF2 points that relax a cluster, with the search for lower states (first steps chosen on PET-OMat-S v1.0.0, corrected to them), in the DFT code (52 atoms): 21 s on one H100.", "r²SCAN+rVV10 single points of a cluster lifted off its slab, with the search for lower states, in the DFT code (2 atoms): 18 s on one H100.", "r²SCAN+rVV10 scan of a sheet's lattice constant in the DFT code (2 atoms): 6 s on 8 vCPUs (AMD EPYC).", "r²SCAN+rVV10 relaxation of a clean slab (50 atoms): 83 s on 16 vCPUs (AMD EPYC).", "test of whether clusters break a slab's bonds, on the learned potential PET-MAD-S v1.6.0 (54 atoms): 61 s on 4 vCPUs (Intel Xeon).", "test of whether clusters break a slab's bonds, on the learned potential PET-OMat-S v1.0.0 (54 atoms): 53 s on 4 vCPUs (Intel Xeon).", "drawing of a cluster's random starts, 14 runs (51 to 56 atoms): 2 to 4 s each on 4 vCPUs (AMD EPYC, Intel Xeon).", "r²SCAN+rVV10 points of a first look at a cluster, in the DFT code (51 atoms): 10 s on one H100.", "r²SCAN+rVV10 points that relax a cluster, with the search for lower states, in the DFT code (51 atoms): 40 s on one H100.", "PBEsol scan of a sheet's lattice constant in the DFT code (2 atoms): 5 s on 8 vCPUs (AMD EPYC).", "PBEsol relaxation of a clean slab, 2 runs (50 atoms): 5 to 56 s each on 16 vCPUs (AMD EPYC).", "PBEsol points that relax a cluster, with the search for lower states, in the DFT code (51 atoms): 11 s on one H100.", "rev-vdW-DF2 scan of a sheet's lattice constant in the DFT code (2 atoms): 8 s on 8 vCPUs (AMD EPYC).", "rev-vdW-DF2 relaxation of a clean slab, 2 runs (50 atoms): 7 to 63 s each on 16 vCPUs (AMD EPYC).", "rev-vdW-DF2 points that relax a cluster, with the search for lower states, in the DFT code (51 atoms): 12 s on one H100.", "r²SCAN+rVV10 single point of a clean slab, with the search for lower states, in the DFT code (50 atoms): 63 s on 16 vCPUs (AMD EPYC).", "r²SCAN+rVV10 states of a free atom in the DFT code (1 atoms): 23 s on 8 vCPUs (AMD EPYC).", "r²SCAN+rVV10 relaxation of a bulk metal in the DFT code (2 atoms): 10 s on 8 vCPUs (AMD EPYC).", "PBEsol single point of a clean slab, with the search for lower states, in the DFT code (50 atoms): 43 s on 16 vCPUs (AMD EPYC).", "PBEsol states of a free atom in the DFT code (1 atoms): 11 s on 8 vCPUs (AMD EPYC).", "PBEsol relaxation of a bulk metal in the DFT code (2 atoms): 8 s on 8 vCPUs (AMD EPYC).", "rev-vdW-DF2 single point of a clean slab, with the search for lower states, in the DFT code (50 atoms): 51 s on 16 vCPUs (AMD EPYC).", "rev-vdW-DF2 states of a free atom in the DFT code (1 atoms): 14 s on 8 vCPUs (AMD EPYC).", "rev-vdW-DF2 relaxation of a bulk metal in the DFT code (2 atoms): 12 s on 8 vCPUs (AMD EPYC)."]}